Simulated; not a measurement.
{"material": "Pm-3m ZrRh₃(100) on Fm-3m MgSe(100)", "family": "metals on semiconductors and insulators", "design": {"substrate": "MgSe", "film": "ZrRh3", "fit": 1}, "method": "One abrupt interface between two stoichiometric slabs in vacuum, at 0 K, with the film strained to the substrate. Indices are on the axes of each space group's standard setting. Each crystal was relaxed beforehand in r²SCAN+rVV10 in VASP. The learned potential PET-MAD ranked its faces and endings, and with D3 chose the arrangement, and but for magnetic metals and some other magnets set the film's thinning and inner displacements and each slab's far face, which DFT holds as they are. r²SCAN+rVV10 in our DFT code (PAW, 480 eV, dipole correction) relaxed up to 6 Å on each side of the interface, and the same atoms of each slab alone, for up to three pairs of endings. The values are those of the pair with the highest work of separation less the cost of its two cuts, which is the potential's less what the bare slabs gain in DFT. Band edges are those of the unstrained bulk crystals in HSE06, plus any spin–orbit shift from r²SCAN in VASP, lined up by the atoms' potentials in each slab's middle, and followed to the interface along any field there.", "check_against_measurements": {"summary": "The barriers were compared with published measurements on 249 pairs, whatever face was measured and with a pair's two barriers related by its measured gap, and were 0.45 eV off for electrons and 0.53 for holes (root mean square), with the largest misses on wide gaps. Their differences between two substrates under one metal beat predicting none, though for electrons only narrowly without the gaps of over 5 eV, but those between two metals on one substrate didn't: they were 0.44 eV off against 0.38, though 70% of those measured at 0.2 eV or more had the right sign. The works were compared with those of 62 pairs, mostly from liquid drops on ceramics or glass and then raised by 28% (the median by which the solid metals' calculated surface energies exceed their liquids' measured surface tensions), and were 0.76 J/m² too high on average, most of all on nitrides, SiC and diamond, and their differences were worse than predicting none (1.04 against 0.54 J/m²). The dipole is unchecked. Where two metals' barriers were calculated to differ by 0.65 eV or more, the measured difference was typically a third of that, so a ranking of metals is the calculation's, and may not hold in real contacts. The 25 electron barriers that were calculated at 0.6 eV or less, with 1.5 eV or more for holes, were 0.5 eV too low on average. About a fifth of the library was added after this comparison: most of its magnets, ordered alloys and semimetals, every crystal of over 24 atoms, and those with Pr, Nd or a noble gas. Eleven electron barriers with those metals, seven of them Cr's, were then 0.77 eV off, or 0.43 without Cr on BN, which was 2.2 eV too low. Three more were stopped unfinished.", "properties": {"electron barrier": {"bar": "missed, with an error in a change of substrate of 0.63 eV, against a bar of 0.40 and 1.31 for predicting no change", "least_change_taken_as_resolved": "0.65 eV"}, "hole barrier": {"bar": "missed, with an error in a change of substrate of 0.80 eV, against a bar of 0.40 and 1.71 for predicting no change", "least_change_taken_as_resolved": "0.8 eV"}}, "failed": {"a barrier's change between two metals on one substrate": "an error of 0.44 eV, against a bar of 0.40 and 0.38 for predicting no change", "work of separation": "an error in a change of 1.04 J/m², against a bar of 0.45 and 0.54 for predicting no change"}}, "known_limit": "Against measurements of liquid metals on crystals with a gap, this method's works of separation did worse than predicting no change. They are those of ideal, clean faces, and can be many times the measured ones, above all on diamond, SiC and nitrides. Our DFT code often warns that a k-mesh, which is shifted off Γ, lacks the crystal's symmetry. For 107 bulk crystals with that warning, the HSE06 gaps were within 0.1 eV of VASP's. Its effect on the slabs is untested.", "warnings": ["Nothing tests how far the two crystals would react in time, or whether this interface could be grown. Other faces, endings or oxygen contents can give very different values."], "caution": "Some of these results are doubtful; see the notes after them.", "substrate": {"formula": "MgSe", "space_group": "Fm-3m", "lattice_lengths_A": [5.451, 5.451, 5.451], "face": "(100)", "cells_in_the_ending": 1, "outer_planes_before_relaxing": "MgSe, MgSe at 2.7 Å", "on_the_relaxed_bare_face": "each element's outermost atom lies at a depth of 0.0 Å for Se and 0.2 Å for Mg", "hse06_gap_eV": 2.54, "r2scan_rvv10_gap_without_spin_orbit_coupling_eV": 2.47, "spin_orbit_coupling_included": true, "bare_ionisation_energy_eV": 5.51, "bare_electron_affinity_eV": 2.98}, "film": {"formula": "ZrRh3", "space_group": "Pm-3m", "lattice_lengths_A": [3.922, 3.922, 3.922], "face": "(100)", "cells_in_the_ending": 1, "outer_planes_before_relaxing": "Rh₂, ZrRh at 2.0 Å", "on_the_relaxed_bare_face": "each element's outermost atom lies at a depth of 0.0 Å for Rh and 1.9 Å for Zr", "note": "The lattice lengths are the unstrained crystal's, and the bare levels the strained film's.", "bare_work_function_eV": 4.84}, "fit": "1 cell of ZrRh₃(100) on 1 of MgSe(100), with [001] along [011], in 14.9 Å² and 26 atoms; the film is strained by −1.7% and −1.7% in the plane and +1.8% along its normal", "values": {"electron_barrier_eV": -0.1, "hole_barrier_eV": 2.64, "work_of_separation_J_per_m2": 2.18, "shortest_distance_across_A": 2.64, "interface_dipole_eV": 1.97}, "standard_errors": {"electron_barrier_eV": 0.2, "hole_barrier_eV": 0.2, "interface_dipole_eV": 0.2}, "definitions": {"electron_barrier_eV": "The substrate's conduction edge less the Fermi level.", "hole_barrier_eV": "The Fermi level less the substrate's valence edge.", "work_of_separation_J_per_m2": "The energy to part the interface into two relaxed slabs, with the film still strained.", "shortest_distance_across_A": "The shortest distance between an atom of the substrate and one of the film.", "interface_dipole_eV": "How far joining raises the film's levels against the substrate's, from where a common vacuum level puts them.", "standard_errors": "Rough allowances for tied endings, a field in a slab, charge in r²SCAN's bands or a semimetal's gap on the k-mesh. They aren't statistical, and leave out the method's own error."}, "search": ["the learned potential PET-MAD, with D3's dispersion, relaxed 32 placings of 2 pairs of endings, and has a work of separation of 2.45 J/m² for this one", "MgSe ends, before relaxing and in one cell of its face, in MgSe, MgSe at 2.7 Å", "ZrRh₃ ends, before relaxing and in one cell of its face, in Rh₂, ZrRh at 2.0 Å"], "other_endings": ["in the same DFT with ZrRh₃ ending in ZrRh, Rh₂ at 2.0 Å, which ranks 0.55 J/m² behind: electron barrier 1.17 eV, hole barrier 1.36 eV, dipole +0.41 eV and work of separation 1.63 J/m², with a bare work function of 4.56 eV for ZrRh₃ and Zr–Se nearest across (its joined cell's furthest atom, of Mg, moved 0.26 Å)"], "bonding": "shortest distance across 2.64 Å (Rh–Se, the film's atom first); contacts within 1.17 times their covalent radii and 0.7 Å of both atoms' shortest: Rh–Se 26.9 per nm² at 2.64 Å, Rh–Mg 26.9 per nm² at 2.70 Å", "structure": {"cell_A": [[3.854, 0.0, 0.0], [0.0, 3.854, 0.0], [0.0, 0.0, 43.2]], "symbols": "Mg Se Mg Se Mg Se Mg Se Mg Se Mg Se Mg Se Zr Rh Rh Rh Zr Rh Rh Rh Zr Rh Rh Rh", "substrate_atoms": 14, "positions_from_the_learned_potential_A": [[0.01, 3.85, 7.74], [1.93, 1.92, 7.53], [1.93, 1.93, 10.26], [3.85, 3.85, 10.37], [0.0, 3.85, 13.06], [1.93, 1.93, 13.06], [1.93, 1.93, 15.78], [0.0, 3.85, 15.78], [0.0, 3.85, 18.51], [1.93, 1.93, 18.51], [1.93, 1.93, 21.16], [3.85, 3.85, 21.29], [3.85, 0.0, 23.9], [1.93, 1.93, 24.03], [3.85, 3.85, 35.61], [1.92, 1.92, 35.67], [1.92, 3.85, 33.72], [3.85, 1.93, 33.72], [3.85, 3.85, 31.7], [1.92, 1.93, 31.72], [1.92, 3.85, 29.74], [3.85, 1.92, 29.73], [3.85, 0.0, 27.77], [1.92, 1.93, 27.72], [1.92, 3.85, 25.79], [3.85, 1.92, 25.79]], "relaxed_positions_A": [[0.01, 3.85, 7.74], [1.93, 1.92, 7.53], [1.93, 1.93, 10.26], [3.85, 3.85, 10.37], [0.0, 3.85, 13.06], [1.93, 1.93, 13.06], [1.93, 1.93, 15.78], [0.0, 3.85, 15.78], [0.0, 3.85, 18.51], [1.93, 1.93, 18.51], [1.93, 1.93, 21.24], [3.86, 3.85, 21.25], [3.86, -0.0, 23.91], [1.93, 1.93, 24.0], [3.86, 3.85, 35.62], [1.93, 1.92, 35.68], [1.93, 3.85, 33.72], [3.86, 1.92, 33.72], [3.86, 3.85, 31.71], [1.93, 1.92, 31.73], [1.93, 3.85, 29.74], [3.86, 1.92, 29.74], [3.86, -0.0, 27.78], [1.93, 1.92, 27.74], [1.93, 3.85, 25.8], [3.86, 1.92, 25.8]], "largest_force_eV_per_A": 0.064}, "notes_on_the_results": {"warnings": ["The Fermi level has reached r²SCAN's own conduction band, whose carriers hold it back, so the barriers are less sure. The edges are read just behind the relaxed atoms.", "A negative barrier's size isn't reliable, since the edges were corrected after the charge had settled, and the k-mesh misses the band's extremum. It means that there is little or no barrier, and that the other is about the gap."]}, "run_times": ["structure search with the learned potential PET-MAD and D3 (26 atoms): 67 s on 16 vCPUs (Intel Xeon).", "r²SCAN+rVV10 potentials and edges of a bulk crystal in our DFT code (2 atoms): 5 s on 16 vCPUs (AMD EPYC).", "HSE06 band edges of a bulk crystal in our DFT code (2 atoms): 6 s on 16 vCPUs (AMD EPYC).", "r²SCAN+rVV10 relaxation of a slab in our DFT code, 5 runs (12 to 26 atoms): 13 to 104 s each on 16 vCPUs (AMD EPYC, Intel Xeon).", "r²SCAN+rVV10 single point of a slab in our DFT code, 5 runs (12 to 26 atoms): 12 to 73 s each on 16 vCPUs (AMD EPYC, Intel Xeon)."]}